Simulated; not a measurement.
{"material": "Im-3m Fe(110) on Pbcm PbO(100)", "family": "metals on semiconductors and insulators", "design": {"substrate": "PbO", "film": "Fe", "fit": 1}, "method": "One abrupt interface between two stoichiometric slabs in vacuum, at 0 K, with the film strained to the substrate. Indices are on the axes of each space group's standard setting. Each crystal was relaxed beforehand in r²SCAN+rVV10 in VASP. The learned potential PET-MAD ranked its faces and endings, and with D3 chose the arrangement, and but for magnetic metals and some other magnets set the film's thinning and inner displacements and each slab's far face, which DFT holds as they are. r²SCAN+rVV10 in our DFT code (PAW, 480 eV, dipole correction) relaxed up to 6 Å on each side of the interface, and the same atoms of each slab alone, for up to three pairs of endings. The values are those of the pair with the highest work of separation less the cost of its two cuts, which is the potential's less what the bare slabs gain in DFT. Band edges are those of the unstrained bulk crystals in HSE06, plus any spin–orbit shift from r²SCAN in VASP, lined up by the atoms' potentials in each slab's middle, and followed to the interface along any field there.", "check_against_measurements": {"summary": "The barriers were compared with published measurements on 249 pairs, whatever face was measured and with a pair's two barriers related by its measured gap, and were 0.45 eV off for electrons and 0.53 for holes (root mean square), with the largest misses on wide gaps. Their differences between two substrates under one metal beat predicting none, though for electrons only narrowly without the gaps of over 5 eV, but those between two metals on one substrate didn't: they were 0.44 eV off against 0.38, though 70% of those measured at 0.2 eV or more had the right sign. The works were compared with those of 62 pairs, mostly from liquid drops on ceramics or glass and then raised by 28% (the median by which the solid metals' calculated surface energies exceed their liquids' measured surface tensions), and were 0.76 J/m² too high on average, most of all on nitrides, SiC and diamond, and their differences were worse than predicting none (1.04 against 0.54 J/m²). The dipole is unchecked. Where two metals' barriers were calculated to differ by 0.65 eV or more, the measured difference was typically a third of that, so a ranking of metals is the calculation's, and may not hold in real contacts. The 25 electron barriers that were calculated at 0.6 eV or less, with 1.5 eV or more for holes, were 0.5 eV too low on average. About a fifth of the library was added after this comparison: most of its magnets, ordered alloys and semimetals, every crystal of over 24 atoms, and those with Pr, Nd or a noble gas. Eleven electron barriers with those metals, seven of them Cr's, were then 0.77 eV off, or 0.43 without Cr on BN, which was 2.2 eV too low. Three more were stopped unfinished.", "properties": {"electron barrier": {"bar": "missed, with an error in a change of substrate of 0.63 eV, against a bar of 0.40 and 1.31 for predicting no change", "least_change_taken_as_resolved": "0.65 eV"}, "hole barrier": {"bar": "missed, with an error in a change of substrate of 0.80 eV, against a bar of 0.40 and 1.71 for predicting no change", "least_change_taken_as_resolved": "0.8 eV"}}, "failed": {"a barrier's change between two metals on one substrate": "an error of 0.44 eV, against a bar of 0.40 and 0.38 for predicting no change", "work of separation": "an error in a change of 1.04 J/m², against a bar of 0.45 and 0.54 for predicting no change"}}, "known_limit": "Against measurements of liquid metals on crystals with a gap, this method's works of separation did worse than predicting no change. They are those of ideal, clean faces, and can be many times the measured ones, above all on diamond, SiC and nitrides.", "warnings": ["Nothing tests how far the two crystals would react in time, or whether this interface could be grown. Other faces, endings or oxygen contents can give very different values."], "substrate": {"formula": "PbO", "space_group": "Pbcm", "lattice_lengths_A": [5.915, 5.502, 4.724], "face": "(100)", "cells_in_the_ending": 1, "outer_planes_before_relaxing": "Pb₂, O₂ at 0.6 Å, O₂ at 2.2 Å, Pb₂ at 2.7 Å", "on_the_relaxed_bare_face": "each element's outermost atom lies at a depth of 0.0 Å for Pb and 0.6 Å for O", "hse06_gap_eV": 2.9, "r2scan_rvv10_gap_without_spin_orbit_coupling_eV": 2.45, "spin_orbit_coupling_included": true, "bare_ionisation_energy_eV": 5.45, "bare_electron_affinity_eV": 2.55}, "film": {"formula": "Fe", "space_group": "Im-3m", "lattice_lengths_A": [2.855, 2.855, 2.855], "face": "(110)", "cells_in_the_ending": 1, "outer_planes_before_relaxing": "Fe, Fe at 2.0 Å", "note": "The lattice lengths are the unstrained crystal's, and the bare levels the strained film's.", "bare_work_function_eV": 5.01}, "fit": "9 cells of Fe(110) on 2 of PbO(100), with [1-13] along [001], in 52.0 Å² and 118 atoms; the film is strained by +2.1% and −1.9% in the plane and −0.1% along its normal", "values": {"electron_barrier_eV": 0.75, "hole_barrier_eV": 2.15, "work_of_separation_J_per_m2": 0.93, "shortest_distance_across_A": 2.74, "interface_dipole_eV": 1.72}, "standard_errors": {}, "definitions": {"electron_barrier_eV": "The substrate's conduction edge less the Fermi level.", "hole_barrier_eV": "The Fermi level less the substrate's valence edge.", "work_of_separation_J_per_m2": "The energy to part the interface into two relaxed slabs, with the film still strained.", "shortest_distance_across_A": "The shortest distance between an atom of the substrate and one of the film.", "interface_dipole_eV": "How far joining raises the film's levels against the substrate's, from where a common vacuum level puts them."}, "search": ["the learned potential PET-MAD, with D3's dispersion, relaxed 32 placings, and has a work of separation of 1.19 J/m² for this one", "PbO ends, before relaxing and in one cell of its face, in Pb₂, O₂ at 0.6 Å, O₂ at 2.2 Å, Pb₂ at 2.7 Å", "the potential has no spin, and was given Cr in place of Fe", "in the search, ferromagnetic Fe kept its bulk's structure throughout"], "other_endings": [], "bonding": "shortest distance across 2.74 Å (Fe–Pb, the film's atom first); contacts within 1.17 times their covalent radii and 0.7 Å of both atoms' shortest: Fe–Pb 15.4 per nm² at 2.74–3.24 Å", "structure": {"cell_A": [[4.724, 0.0, 0.0], [0.0, 11.004, 0.0], [0.0, 0.0, 48.0]], "symbols": "Pb Pb O O O O Pb Pb Pb Pb O O O O Pb Pb Pb Pb O O O O Pb Pb Pb Pb O O O O Pb Pb Pb Pb O O O O Pb Pb Pb Pb O O O O Pb Pb Pb Pb O O O O Pb Pb Pb Pb O O O O Pb Pb Fe Fe Fe Fe Fe Fe Fe Fe Fe Fe Fe Fe Fe Fe Fe Fe Fe Fe Fe Fe Fe Fe Fe Fe Fe Fe Fe Fe Fe Fe Fe Fe Fe Fe Fe Fe Fe Fe Fe Fe Fe Fe Fe Fe Fe Fe Fe Fe Fe Fe Fe Fe Fe Fe", "substrate_atoms": 64, "positions_from_the_learned_potential_A": [[3.55, 2.79, 7.41], [1.19, 5.42, 7.41], [3.56, 4.98, 7.97], [1.19, 3.23, 7.97], [1.19, 0.49, 9.56], [3.56, 2.22, 9.56], [1.2, 2.67, 10.13], [3.56, 0.04, 10.13], [3.54, 2.81, 13.34], [1.18, 5.44, 13.34], [3.54, 5.0, 13.91], [1.18, 3.25, 13.91], [1.18, 0.5, 15.5], [3.54, 2.25, 15.5], [1.18, 2.69, 16.07], [3.54, 0.06, 16.07], [3.54, 2.81, 19.25], [1.18, 5.44, 19.25], [3.54, 5.0, 19.82], [1.18, 3.25, 19.82], [1.18, 0.5, 21.42], [3.54, 2.25, 21.42], [1.18, 2.69, 21.99], [3.54, 0.06, 21.99], [3.52, 2.95, 25.15], [1.18, 5.61, 25.16], [3.56, 5.16, 25.7], [1.17, 3.41, 25.69], [1.1, 0.68, 27.32], [3.47, 2.42, 27.31], [1.14, 2.89, 27.9], [3.53, 0.25, 27.92], [3.55, 8.29, 7.41], [1.19, 10.92, 7.41], [3.56, 10.48, 7.97], [1.19, 8.73, 7.97], [1.19, 5.99, 9.56], [3.56, 7.73, 9.56], [1.2, 8.17, 10.13], [3.56, 5.54, 10.13], [3.54, 8.31, 13.34], [1.18, 10.95, 13.34], [3.54, 10.5, 13.91], [1.18, 8.76, 13.91], [1.18, 6.01, 15.5], [3.54, 7.75, 15.5], [1.18, 8.2, 16.07], [3.54, 5.56, 16.07], [3.54, 8.31, 19.25], [1.18, 10.95, 19.25], [3.54, 10.5, 19.82], [1.18, 8.76, 19.82], [1.18, 6.01, 21.42], [3.54, 7.75, 21.42], [1.18, 8.2, 21.99], [3.54, 5.56, 21.99], [3.55, 8.46, 25.19], [1.17, 0.1, 25.18], [3.54, 10.67, 25.76], [1.21, 8.91, 25.75], [1.26, 6.15, 27.31], [3.66, 7.89, 27.33], [1.19, 8.32, 27.93], [3.56, 5.67, 27.91], [3.34, 9.24, 40.59], [2.02, 8.63, 38.58], [3.34, 9.24, 36.56], [2.02, 8.63, 34.55], [3.34, 9.24, 32.53], [2.02, 8.63, 30.51], [3.86, 0.68, 40.59], [2.55, 0.07, 38.58], [3.86, 0.68, 36.56], [2.55, 0.07, 34.55], [3.86, 0.68, 32.53], [2.55, 0.07, 30.51], [1.24, 10.46, 40.59], [4.65, 9.85, 38.58], [1.24, 10.46, 36.56], [4.65, 9.85, 34.55], [1.24, 10.46, 32.53], [4.65, 9.85, 30.51], [4.38, 3.13, 40.59], [3.07, 2.52, 38.58], [4.38, 3.13, 36.56], [3.07, 2.52, 34.55], [4.38, 3.13, 32.53], [3.07, 2.52, 30.51], [1.76, 1.91, 40.59], [0.45, 1.29, 38.58], [1.76, 1.91, 36.56], [0.45, 1.29, 34.55], [1.76, 1.91, 32.53], [0.45, 1.29, 30.51], [0.19, 5.57, 40.59], [3.6, 4.96, 38.58], [0.19, 5.57, 36.56], [3.6, 4.96, 34.55], [0.19, 5.57, 32.53], [3.6, 4.96, 30.51], [2.29, 4.35, 40.59], [0.97, 3.74, 38.58], [2.29, 4.35, 36.56], [0.97, 3.74, 34.55], [2.29, 4.35, 32.53], [0.97, 3.74, 30.51], [0.71, 8.02, 40.59], [4.12, 7.41, 38.58], [0.71, 8.02, 36.56], [4.12, 7.41, 34.55], [0.71, 8.02, 32.53], [4.12, 7.41, 30.51], [2.81, 6.8, 40.59], [1.5, 6.19, 38.58], [2.81, 6.8, 36.56], [1.5, 6.19, 34.55], [2.81, 6.8, 32.53], [1.5, 6.19, 30.51]], "relaxed_positions_A": [[3.55, 2.79, 7.41], [1.19, 5.42, 7.41], [3.56, 4.98, 7.97], [1.19, 3.23, 7.97], [1.19, 0.49, 9.56], [3.56, 2.22, 9.56], [1.2, 2.67, 10.13], [3.56, 0.04, 10.13], [3.54, 2.81, 13.34], [1.18, 5.44, 13.34], [3.54, 5.0, 13.91], [1.18, 3.25, 13.91], [1.18, 0.5, 15.5], [3.54, 2.25, 15.5], [1.18, 2.69, 16.07], [3.54, 0.06, 16.07], [3.54, 2.81, 19.25], [1.18, 5.44, 19.25], [3.54, 5.0, 19.82], [1.18, 3.25, 19.82], [1.18, 0.5, 21.42], [3.54, 2.25, 21.42], [1.18, 2.69, 21.99], [3.54, 0.06, 21.99], [3.54, 2.95, 25.18], [1.19, 5.57, 25.19], [3.56, 5.13, 25.76], [1.19, 3.39, 25.75], [1.16, 0.65, 27.33], [3.53, 2.38, 27.33], [1.18, 2.84, 27.92], [3.55, 0.21, 27.92], [3.55, 8.29, 7.41], [1.19, 10.92, 7.41], [3.56, 10.48, 7.97], [1.19, 8.73, 7.97], [1.19, 5.99, 9.56], [3.56, 7.73, 9.56], [1.2, 8.17, 10.13], [3.56, 5.54, 10.13], [3.54, 8.31, 13.34], [1.18, 10.95, 13.34], [3.54, 10.5, 13.91], [1.18, 8.76, 13.91], [1.18, 6.01, 15.5], [3.54, 7.75, 15.5], [1.18, 8.2, 16.07], [3.54, 5.56, 16.07], [3.54, 8.31, 19.25], [1.18, 10.95, 19.25], [3.54, 10.5, 19.82], [1.18, 8.76, 19.82], [1.18, 6.01, 21.42], [3.54, 7.75, 21.42], [1.18, 8.2, 21.99], [3.54, 5.56, 21.99], [3.56, 8.44, 25.19], [1.19, 0.08, 25.19], [3.55, 10.64, 25.77], [1.21, 8.89, 25.76], [1.22, 6.14, 27.33], [3.61, 7.88, 27.32], [1.2, 8.32, 27.91], [3.55, 5.69, 27.93], [3.33, 9.23, 40.58], [2.02, 8.62, 38.57], [3.33, 9.23, 36.55], [2.02, 8.62, 34.55], [3.33, 9.23, 32.54], [1.98, 8.62, 30.54], [3.86, 0.67, 40.58], [2.54, 0.06, 38.57], [3.86, 0.67, 36.55], [2.54, 0.06, 34.55], [3.86, 0.67, 32.54], [2.55, 0.04, 30.53], [1.23, 10.45, 40.58], [4.64, 9.84, 38.57], [1.23, 10.45, 36.55], [4.64, 9.84, 34.56], [1.23, 10.45, 32.54], [4.64, 9.84, 30.55], [4.38, 3.12, 40.58], [3.07, 2.5, 38.57], [4.38, 3.12, 36.55], [3.07, 2.5, 34.55], [4.38, 3.12, 32.54], [3.09, 2.5, 30.51], [1.76, 1.89, 40.58], [0.44, 1.28, 38.57], [1.76, 1.89, 36.55], [0.45, 1.28, 34.55], [1.77, 1.89, 32.55], [0.48, 1.28, 30.59], [0.18, 5.56, 40.58], [3.59, 4.95, 38.57], [0.18, 5.56, 36.55], [3.59, 4.95, 34.55], [0.19, 5.56, 32.54], [3.62, 4.98, 30.57], [2.28, 4.34, 40.58], [0.97, 3.73, 38.57], [2.28, 4.34, 36.55], [0.97, 3.73, 34.55], [2.28, 4.34, 32.53], [0.95, 3.69, 30.56], [0.71, 8.01, 40.58], [4.12, 7.39, 38.57], [0.71, 8.01, 36.55], [4.12, 7.39, 34.55], [0.7, 8.0, 32.54], [4.08, 7.39, 30.58], [2.81, 6.78, 40.58], [1.49, 6.17, 38.57], [2.81, 6.78, 36.55], [1.49, 6.17, 34.55], [2.8, 6.78, 32.55], [1.48, 6.17, 30.51]], "largest_force_eV_per_A": 0.06}, "run_times": ["structure search with the learned potential PET-MAD and D3 (118 atoms): 147 s on 16 vCPUs (AMD EPYC).", "r²SCAN+rVV10 potentials and edges of a bulk crystal in our DFT code (8 atoms): 3 s on 16 vCPUs (AMD EPYC).", "HSE06 band edges of a bulk crystal in our DFT code (8 atoms): 5 s on 16 vCPUs (AMD EPYC).", "r²SCAN+rVV10 relaxation of a slab in our DFT code, 3 runs (54 to 118 atoms): 84 to 1,844 s each on 16 vCPUs (AMD EPYC, Intel Xeon).", "r²SCAN+rVV10 single point of a slab in our DFT code (118 atoms): 527 s on 60 vCPUs (Intel Xeon).", "r²SCAN+rVV10 single point of a slab in our DFT code, 2 runs (54 to 64 atoms): 75 to 253 s each on 16 vCPUs (AMD EPYC)."]}